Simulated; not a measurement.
{"formula": "Mg6SnO8", "space_group": "Fm-3m", "property": "elastic stiffness", "method": {"name": "r²SCAN, from the stresses under strains of about 1% with the atoms relaxed, at 0 K", "program": "dft", "known_error": "In our tests of r²SCAN on semiconductors and insulators without moments, the bulk modulus was typically 6% from the measured one (167 crystals), and the shear modulus 4%, mostly too high (57)."}, "notes": ["The constants are the independent ones, in Voigt's notation.", "The first three moduli are a polycrystal's, as Hill's means of Reuss's and Voigt's bounds, and they give the sound speeds and the Debye temperature. The hydrostatic bulk modulus is a single crystal's, in the limit of zero pressure. The minimum conductivity is Cahill's estimate of what vibrations alone would carry in the same solid fully disordered, at high temperature, and isn't the crystal's.", "An elastically stable crystal can still have unstable vibrations.", "The values leave out spin–orbit coupling.", "The remaining notes are on the crystal's structure and ground state.", "The gap in r²SCAN is typically 20 to 30% too narrow, by our tests."], "values": {"bulk_modulus_GPa": 139, "shear_modulus_GPa": 101, "young_modulus_GPa": 244, "poisson_ratio": 0.21, "elastically_stable": true, "elastic_constants_GPa": {"C11": 239, "C12": 89.1, "C44": 123}, "density_g_per_cm3": 4.19, "hydrostatic_bulk_modulus_GPa": 139, "bulk_modulus_bounds_GPa": [139, 139], "shear_modulus_bounds_GPa": [97.9, 104], "universal_anisotropy_index": 0.3, "bulk_over_shear_modulus": 1.38, "young_moduli_along_x_y_z_GPa": [191, 191, 191], "linear_compressibilities_along_x_y_z_per_TPa": [2.4, 2.4, 2.4], "longitudinal_sound_speed_km_per_s": 8.08, "transverse_sound_speed_km_per_s": 4.91, "mean_sound_speed_km_per_s": 5.42, "debye_temperature_K": 740, "minimum_lattice_thermal_conductivity_W_per_m_K": 2.1}, "structure": {"cell": {"a": 8.537}, "sites": [["Mg", "24d", 0, 0.25, 0.25], ["Sn", "4a", 0, 0, 0], ["O", "8c", 0.25, 0.25, 0.25], ["O", "24e", 0.2391, 0, 0]], "relaxed_in": "r²SCAN", "starting_structure": "a guess, made by putting other elements into a known structure and scaling its cell"}, "ground_state": {"method": "r²SCAN", "program": "dft", "energy_above_hull_meV_per_atom": 64, "magnetic_order": "none"}, "run_times": {"this_property": ["r²SCAN relaxation in a fixed cell for the elastic constants, 2 runs (15 atoms, 5×5×5 k-mesh, 3 steps): 7 to 8 s each on 16 vCPUs (AMD EPYC)."]}}